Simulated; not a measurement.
{"formula": "Cs2MoAs2O9", "space_group": "P-1", "property": "Bader charges", "method": {"name": "r²SCAN, with Bader's analysis of the density", "program": "our DFT code", "known_error": "In our tests on over 100 crystals, our DFT code's and VASP's mean charges of an element differed by 0.01 e in the median, and by about 0.3 e at most, in perchlorates, where our DFT code's match a calculation with all the electrons."}, "notes": ["Sites are numbered by element in the order of the structure's list, and are given only where an element's atoms differ by 0.05 e or more.", "A Bader charge is not an oxidation state: in a salt it's usually smaller, and in an alloy it also counts how the atoms share the space.", "Our own script averages the atoms' charges, and gives any maximum of the density on a bond between two like atoms of a non-metal or metalloid to those atoms.", "The remaining notes are on the crystal's structure and ground state.", "In a wide-gap oxide of Ti, V, Nb, Ta, Mo or W, the gap in r²SCAN is typically 0 to 15% below the measured edge of absorption, by our tests."], "values": {"mean_charges_e": {"Cs": 0.92, "Mo": 2.84, "As": 2.8, "O": -1.14}, "charges_of_unlike_sites_e": {"O1": -0.91, "O2": -1.23, "O3": -1.21, "O4": -1.18, "O5": -1.2, "O6": -1.22, "O7": -1.21, "O8": -0.89, "O9": -1.22}, "mean_basin_volumes_Å3": {"Cs": 36.4, "Mo": 8.9, "As": 7.9, "O": 16.7}}, "structure": {"cell": {"a": 7.639, "b": 8.016, "c": 9.058, "alpha": 77.48, "beta": 70.37, "gamma": 88.28}, "sites": [["Cs", "2i", 0.1754, 0.3127, 0.3747], ["Cs", "2i", 0.2557, 0.4285, 0.8413], ["Mo", "2i", 0.2302, 0.9283, 0.7542], ["As", "2i", 0.1698, 0.8375, 0.1388], ["As", "2i", 0.3539, 0.8224, 0.4024], ["O", "2i", 0.0457, 0.7809, 0.8401], ["O", "2i", 0.0501, 0.1405, 0.7448], ["O", "2i", 0.214, 0.6405, 0.1203], ["O", "2i", 0.2252, 0.984, 0.9596], ["O", "2i", 0.2347, 0.9514, 0.5274], ["O", "2i", 0.2682, 0.6248, 0.4695], ["O", "2i", 0.3139, 0.9235, 0.2231], ["O", "2i", 0.4166, 0.8005, 0.7294], ["O", "2i", 0.4151, 0.1556, 0.6474]], "relaxed_in": "r²SCAN", "starting_structure": "a guess, made by putting other elements into another crystal's structure, and relaxing or resizing it with learned potentials"}, "ground_state": {"method": "r²SCAN", "program": "our DFT code", "energy_above_hull_meV_per_atom": 0, "magnetic_order": "none"}, "notes_on_the_results": {"notes": ["The basins leave out 3% of the cell, where the density is under 0.001 electrons per bohr³."]}, "run_times": {"this_property": ["Our DFT code, r²SCAN single point with Bader charges (28 atoms, 84 k-points): 33 s on 16 vCPUs (Intel Xeon)."]}}